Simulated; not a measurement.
{"formula": "YCuSe2", "space_group": "C2/m", "property": "band gap", "method": {"name": "HSE06, without phonons or spin–orbit coupling, but for the values that name the coupling", "program": "dft", "known_error": "In our tests on 80 compounds of Cu or Ag, HSE06 missed the measured gap by 0.35 eV on average, and was usually too narrow."}, "notes": ["HSE06's band edges were sought on its k-mesh, at points where the ground state's bands lie at or near their edges, and where its own levels pointed to a narrower gap. So a place that symmetry doesn't fix is usually taken from those bands, and is only rough.", "Coordinates of k are in the reciprocal axes of the conventional cell."], "values": {"band_gap_eV": 1.97, "gap_type": "indirect", "valence_top_at": "Γ", "conduction_bottom_at": "near k = (0.93, 0.48, −0.49)", "least_direct_gap_eV": 2.04, "least_direct_gap_at": "Γ", "band_gap_with_spin_orbit_eV": 1.91}, "structure": {"cell": {"a": 14.556, "b": 4.07, "c": 7.088, "beta": 117.98}, "sites": [["Y", "4i", 0.2496, 0, 0.255], ["Cu", "4i", 0.0642, 0, 0.4056], ["Se", "4i", 0.1267, 0, 0.7954], ["Se", "4i", 0.3805, 0, 0.7058]], "relaxed_in": "r²SCAN", "starting_structure": "a guess, made by putting other elements into another crystal's structure, and relaxing or resizing it with learned potentials"}, "ground_state": {"method": "r²SCAN", "program": "dft", "energy_above_hull_meV_per_atom": 3, "band_gap_eV": 1.41, "magnetic_order": "none"}, "notes_on_the_results": {"notes": ["The gap with spin–orbit coupling is HSE06's, less the 0.06 eV that the coupling takes from the gap in r²SCAN on this structure."]}, "run_times": {"this_property": ["HSE06 single point with band energies (8 atoms, 108 k-points, bands at 4 k-points): 35 s on 16 vCPUs (AMD EPYC).", "r²SCAN+SOC single point with band energies (8 atoms, 48 k-points, with a search for the band edges over many further k-points): 11 s on 16 vCPUs (AMD EPYC).", "Together these used 12 vCPU-minutes.", "Of these, the runs added for a study of the band edges with spin–orbit coupling (methods run: r²SCAN+SOC) used 2.9 vCPU-minutes.", "A calculation may also rest on runs that weren't added for it."]}}